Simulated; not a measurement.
{"material": "I4/mmm ZrH₂(101) on I-42d CaGeN₂(110)", "family": "metals on semiconductors and insulators", "design": {"substrate": "CaGeN2", "film": "ZrH2", "fit": 1}, "method": "One abrupt interface between two stoichiometric slabs in vacuum, at 0 K, with the film strained to the substrate. Indices are on the axes of each space group's standard setting. Each crystal was relaxed beforehand in r²SCAN+rVV10 in VASP. The learned potential PET-MAD ranked its faces and endings, and with D3 chose the arrangement, and but for magnetic metals and some other magnets set the film's thinning and inner displacements and each slab's far face, which DFT holds as they are. r²SCAN+rVV10 in our DFT code (PAW, 480 eV, dipole correction) relaxed up to 6 Å on each side of the interface, and the same atoms of each slab alone, for up to three pairs of endings. The values are those of the pair with the highest work of separation less the cost of its two cuts, which is the potential's less what the bare slabs gain in DFT. Band edges are those of the unstrained bulk crystals in HSE06, plus any spin–orbit shift from r²SCAN in VASP, lined up by the atoms' potentials in each slab's middle, and followed to the interface along any field there.", "check_against_measurements": {"summary": "The barriers were compared with published measurements on 249 pairs, whatever face was measured and with a pair's two barriers related by its measured gap, and were 0.45 eV off for electrons and 0.53 for holes (root mean square), with the largest misses on wide gaps. Their differences between two substrates under one metal beat predicting none, though for electrons only narrowly without the gaps of over 5 eV, but those between two metals on one substrate didn't: they were 0.44 eV off against 0.38, though 70% of those measured at 0.2 eV or more had the right sign. The works were compared with those of 62 pairs, mostly from liquid drops on ceramics or glass and then raised by 28% (the median by which the solid metals' calculated surface energies exceed their liquids' measured surface tensions), and were 0.76 J/m² too high on average, most of all on nitrides, SiC and diamond, and their differences were worse than predicting none (1.04 against 0.54 J/m²). The dipole is unchecked. Where two metals' barriers were calculated to differ by 0.65 eV or more, the measured difference was typically a third of that, so a ranking of metals is the calculation's, and may not hold in real contacts. The 25 electron barriers that were calculated at 0.6 eV or less, with 1.5 eV or more for holes, were 0.5 eV too low on average. About a fifth of the library was added after this comparison: most of its magnets, ordered alloys and semimetals, every crystal of over 24 atoms, and those with Pr, Nd or a noble gas. Eleven electron barriers with those metals, seven of them Cr's, were then 0.77 eV off, or 0.43 without Cr on BN, which was 2.2 eV too low. Three more were stopped unfinished.", "properties": {"electron barrier": {"bar": "missed, with an error in a change of substrate of 0.63 eV, against a bar of 0.40 and 1.31 for predicting no change", "least_change_taken_as_resolved": "0.65 eV"}, "hole barrier": {"bar": "missed, with an error in a change of substrate of 0.80 eV, against a bar of 0.40 and 1.71 for predicting no change", "least_change_taken_as_resolved": "0.8 eV"}}, "failed": {"a barrier's change between two metals on one substrate": "an error of 0.44 eV, against a bar of 0.40 and 0.38 for predicting no change", "work of separation": "an error in a change of 1.04 J/m², against a bar of 0.45 and 0.54 for predicting no change"}}, "known_limit": "Against measurements of liquid metals on crystals with a gap, this method's works of separation did worse than predicting no change. They are those of ideal, clean faces, and can be many times the measured ones, above all on diamond, SiC and nitrides.", "warnings": ["Nothing tests how far the two crystals would react in time, or whether this interface could be grown. Other faces, endings or oxygen contents can give very different values."], "caution": "Some of these results are doubtful; see the notes after them.", "substrate": {"formula": "CaGeN2", "space_group": "I-42d", "lattice_lengths_A": [5.435, 5.435, 7.067], "face": "(110)", "cells_in_the_ending": 1, "outer_planes_before_relaxing": "N, CaGe at 0.3 Å, N at 0.6 Å, N at 1.9 Å", "on_the_relaxed_bare_face": "each element's outermost atom lies at a depth of 0.0 Å for N, 0.1 Å for Ca and 0.6 Å for Ge", "hse06_gap_eV": 4.01, "r2scan_rvv10_gap_without_spin_orbit_coupling_eV": 3.28, "spin_orbit_coupling_included": true, "bare_ionisation_energy_eV": 5.05, "bare_electron_affinity_eV": 1.04}, "film": {"formula": "ZrH2", "space_group": "I4/mmm", "lattice_lengths_A": [3.508, 3.508, 4.443], "face": "(101)", "cells_in_the_ending": 1, "outer_planes_before_relaxing": "H, Zr at 0.7 Å, H at 1.4 Å, H at 2.8 Å", "on_the_relaxed_bare_face": "each element's outermost atom lies at a depth of 0.0 Å for H and 0.8 Å for Zr", "note": "The lattice lengths are the unstrained crystal's, and the bare levels the strained film's.", "bare_work_function_eV": 3.73}, "fit": "8 cells of ZrH₂(101) on 3 of CaGeN₂(110), with [010] along [001], in 81.5 Å² and 216 atoms; the film is strained by +1.8% and +0.7% in the plane and −1.1% along its normal", "values": {"electron_barrier_eV": 2.07, "hole_barrier_eV": 1.94, "work_of_separation_J_per_m2": 1.64, "shortest_distance_across_A": 2.03, "interface_dipole_eV": 0.62}, "standard_errors": {}, "definitions": {"electron_barrier_eV": "The substrate's conduction edge less the Fermi level.", "hole_barrier_eV": "The Fermi level less the substrate's valence edge.", "work_of_separation_J_per_m2": "The energy to part the interface into two relaxed slabs, with the film still strained.", "shortest_distance_across_A": "The shortest distance between an atom of the substrate and one of the film.", "interface_dipole_eV": "How far joining raises the film's levels against the substrate's, from where a common vacuum level puts them."}, "search": ["the learned potential PET-MAD, with D3's dispersion, relaxed 32 placings, and has a work of separation of 1.80 J/m² for this one", "CaGeN₂ ends, before relaxing and in one cell of its face, in N, CaGe at 0.3 Å, N at 0.6 Å, N at 1.9 Å", "ZrH₂ ends, before relaxing and in one cell of its face, in H, Zr at 0.7 Å, H at 1.4 Å, H at 2.8 Å"], "other_endings": [], "bonding": "shortest distance across 2.03 Å (Zr–N, the film's atom first); contacts within 1.17 times their covalent radii and 0.7 Å of both atoms' shortest: Zr–N 6.1 per nm² at 2.03–2.33 Å, H–Ca 2.5 per nm² at 2.17–2.23 Å, Zr–Ge 2.5 per nm² at 2.82–2.90 Å, Zr–Ca 1.2 per nm² at 3.06 Å", "structure": {"cell_A": [[4.783, 5.202, 0.0], [-10.879, 5.202, 0.0], [0.0, 0.0, 43.2]], "symbols": "N Ca Ge N N Ca Ge N N Ca Ge N N Ca Ge N N Ca Ge N N Ca Ge N N Ca Ge N N Ca Ge N N Ca Ge N N Ca Ge N N Ca Ge N N Ca Ge N N Ca Ge N N Ca Ge N N Ca Ge N N Ca Ge N N Ca Ge N N Ca Ge N N Ca Ge N N Ca Ge N N Ca Ge N N Ca Ge N N Ca Ge N N Ca Ge N N Ca Ge N N Ca Ge N N Ca Ge N N Ca Ge N N Ca Ge N N Ca Ge N H Zr H H Zr H H Zr H H Zr H H Zr H H Zr H H Zr H H Zr H H Zr H H Zr H H Zr H H Zr H H Zr H H Zr H H Zr H H Zr H H Zr H H Zr H H Zr H H Zr H H Zr H H Zr H H Zr H H Zr H H Zr H H Zr H H Zr H H Zr H H Zr H H Zr H H Zr H H Zr H", "substrate_atoms": 120, "positions_from_the_learned_potential_A": [[-6.43, 5.14, 6.9], [-6.0, 7.64, 7.03], [-2.82, 5.35, 7.54], [-3.8, 6.9, 7.63], [-8.61, 4.33, 8.94], [-5.53, 5.26, 9.13], [-3.28, 7.8, 9.19], [-1.48, 7.37, 9.43], [-4.1, 7.34, 10.79], [-2.99, 5.22, 11.12], [-5.88, 7.81, 11.06], [-6.02, 4.35, 11.38], [-1.03, 6.95, 12.69], [-3.27, 7.8, 12.99], [-5.66, 5.2, 12.99], [-9.09, 4.76, 13.29], [-6.48, 4.76, 14.61], [-5.88, 7.8, 14.91], [-3.05, 5.2, 14.91], [-3.64, 6.95, 15.22], [-8.64, 4.35, 16.53], [-5.66, 5.2, 16.83], [-3.27, 7.8, 16.83], [-1.48, 7.36, 17.14], [-4.09, 7.36, 18.45], [-3.05, 5.2, 18.76], [-5.88, 7.8, 18.76], [-6.03, 4.35, 19.06], [-1.05, 6.96, 20.37], [-3.27, 7.8, 20.66], [-5.67, 5.22, 20.64], [-9.08, 4.73, 20.99], [-6.41, 4.88, 22.33], [-5.92, 7.61, 22.64], [-3.12, 5.18, 22.55], [-3.51, 6.96, 22.86], [-8.45, 4.29, 24.23], [-5.83, 4.91, 24.64], [-3.2, 7.71, 24.56], [-1.18, 7.53, 24.77], [4.01, 5.14, 6.9], [-0.34, 2.44, 7.03], [-8.04, 5.35, 7.54], [-9.02, 6.9, 7.63], [1.84, 4.33, 8.94], [-10.75, 5.26, 9.13], [2.38, 2.59, 9.19], [-6.7, 7.37, 9.43], [1.56, 2.14, 10.79], [-8.22, 5.22, 11.12], [-0.22, 2.61, 11.06], [-6.46, 9.55, 11.38], [-6.25, 6.95, 12.69], [2.39, 2.6, 12.99], [-0.0, 0.0, 12.99], [1.35, 4.76, 13.29], [3.96, 4.76, 14.61], [-0.22, 2.6, 14.91], [-8.27, 5.2, 14.91], [-8.86, 6.95, 15.22], [1.8, 4.35, 16.53], [-0.0, 0.0, 16.83], [2.39, 2.6, 16.83], [-6.7, 7.36, 17.14], [1.57, 2.16, 18.45], [-8.27, 5.2, 18.76], [-0.22, 2.6, 18.76], [-6.47, 9.55, 19.06], [-6.28, 6.95, 20.36], [2.35, 2.64, 20.72], [-6.1, 10.37, 20.7], [1.35, 4.92, 20.97], [3.89, 4.59, 22.26], [-0.3, 2.6, 22.65], [-8.23, 5.15, 22.59], [-8.94, 6.84, 22.93], [1.27, 4.18, 23.99], [-5.89, 10.17, 24.34], [2.19, 2.62, 24.51], [-6.85, 8.06, 24.84], [-1.21, 5.14, 6.9], [-0.78, 7.64, 7.03], [2.4, 5.35, 7.54], [-3.36, 1.7, 7.63], [-3.39, 4.33, 8.94], [-0.31, 5.26, 9.13], [-2.84, 2.59, 9.19], [-1.04, 2.17, 9.43], [-3.66, 2.14, 10.79], [2.23, 5.22, 11.12], [-5.44, 2.61, 11.06], [-0.8, 4.35, 11.38], [-0.59, 1.74, 12.69], [-2.83, 2.6, 12.99], [-0.44, 5.2, 12.99], [-3.87, 4.76, 13.29], [-1.26, 4.76, 14.61], [-5.44, 2.6, 14.91], [2.17, 5.2, 14.91], [-3.2, 1.74, 15.22], [-3.42, 4.35, 16.53], [-0.44, 5.2, 16.83], [-2.83, 2.6, 16.83], [-1.04, 2.16, 17.14], [-3.65, 2.16, 18.45], [2.17, 5.2, 18.76], [-5.44, 2.6, 18.76], [-0.81, 4.35, 19.06], [-0.51, 1.75, 20.41], [-2.73, 2.59, 20.66], [-0.46, 5.22, 20.66], [-3.92, 4.69, 20.96], [-1.35, 4.67, 22.18], [-5.31, 2.69, 22.53], [2.13, 5.17, 22.64], [-2.72, 1.81, 22.96], [-3.52, 4.33, 24.19], [-0.89, 5.11, 24.38], [-2.97, 2.59, 24.65], [-1.35, 3.16, 25.78], [-5.08, 6.67, 36.3], [-6.51, 7.99, 35.46], [-3.73, 5.44, 34.84], [-6.69, 8.15, 33.45], [-3.92, 5.59, 32.72], [-5.38, 6.94, 32.06], [-4.02, 5.7, 30.67], [-5.53, 7.08, 30.07], [-6.96, 8.38, 29.29], [-5.6, 7.14, 27.98], [-3.74, 7.73, 27.35], [-4.36, 5.79, 26.73], [-8.39, 7.32, 36.3], [1.05, 3.44, 35.46], [-7.05, 6.09, 34.84], [0.87, 3.6, 33.45], [-7.24, 6.24, 32.72], [2.18, 2.38, 32.06], [-7.4, 6.38, 30.69], [2.05, 2.51, 29.94], [0.64, 3.83, 29.12], [2.0, 2.53, 27.82], [-7.0, 8.25, 26.87], [-7.42, 6.18, 26.63], [-4.15, 3.42, 36.3], [-5.58, 4.74, 35.46], [-2.81, 2.19, 34.84], [-5.77, 4.9, 33.45], [-2.99, 2.34, 32.72], [-4.45, 3.68, 32.06], [-3.06, 2.4, 30.64], [-4.52, 3.72, 30.05], [-6.0, 5.1, 29.62], [-4.62, 3.84, 27.94], [-2.71, 4.49, 27.15], [-3.31, 2.64, 27.31], [-7.47, 4.07, 36.3], [-8.9, 5.39, 35.46], [-1.34, 8.04, 34.84], [-9.09, 5.55, 33.45], [-1.53, 8.2, 32.72], [-7.77, 4.34, 32.06], [-6.42, 3.08, 30.67], [-7.93, 4.43, 30.1], [-9.37, 5.76, 29.31], [-8.01, 4.46, 28.06], [-6.09, 5.17, 27.72], [-6.67, 3.51, 26.78], [-6.0, 9.92, 36.3], [-1.34, 0.84, 35.46], [-4.66, 8.69, 34.84], [-1.52, 0.99, 33.45], [-4.84, 8.85, 32.72], [4.58, 4.99, 32.06], [-5.02, 8.99, 30.68], [4.42, 5.09, 29.97], [-1.77, 1.23, 29.19], [4.37, 5.09, 27.89], [-9.4, 5.77, 27.26], [-5.09, 9.09, 26.6], [1.56, 5.37, 36.3], [0.13, 6.69, 35.46], [2.9, 4.14, 34.84], [-0.06, 6.85, 33.45], [2.72, 4.29, 32.72], [1.26, 5.64, 32.06], [2.58, 4.4, 30.63], [1.14, 5.72, 29.91], [-0.29, 7.06, 29.23], [1.08, 5.75, 27.72], [-1.79, 1.39, 27.08], [2.53, 4.6, 26.51], [-1.76, 6.02, 36.3], [-3.19, 7.34, 35.46], [-0.42, 4.79, 34.84], [-3.38, 7.5, 33.45], [-0.6, 4.94, 32.72], [-2.06, 6.29, 32.06], [-0.7, 5.04, 30.63], [-2.14, 6.38, 29.98], [-3.63, 7.71, 29.4], [-2.2, 6.47, 27.83], [-0.41, 7.32, 26.67], [-0.81, 5.33, 26.62], [-0.83, 2.77, 36.3], [-2.26, 4.09, 35.46], [0.51, 1.54, 34.84], [-2.45, 4.25, 33.45], [0.33, 1.69, 32.72], [-1.13, 3.03, 32.06], [0.21, 1.79, 30.64], [-1.2, 3.14, 29.97], [-2.66, 4.46, 29.25], [-1.21, 3.26, 28.0], [0.57, 3.8, 26.87], [-0.06, 1.0, 26.14]], "relaxed_positions_A": [[-6.43, 5.14, 6.9], [-6.0, 7.64, 7.03], [-2.82, 5.35, 7.54], [-3.8, 6.9, 7.63], [-8.61, 4.33, 8.94], [-5.53, 5.26, 9.13], [-3.28, 7.8, 9.19], [-1.48, 7.37, 9.43], [-4.1, 7.34, 10.79], [-2.99, 5.22, 11.12], [-5.88, 7.81, 11.06], [-6.02, 4.35, 11.38], [-1.03, 6.95, 12.69], [-3.27, 7.8, 12.99], [-5.66, 5.2, 12.99], [-9.09, 4.76, 13.29], [-6.48, 4.76, 14.61], [-5.88, 7.8, 14.91], [-3.05, 5.2, 14.91], [-3.64, 6.95, 15.22], [-8.64, 4.35, 16.53], [-5.66, 5.2, 16.83], [-3.27, 7.8, 16.83], [-1.48, 7.36, 17.14], [-4.09, 7.36, 18.45], [-3.05, 5.2, 18.76], [-5.88, 7.8, 18.76], [-6.03, 4.35, 19.06], [-1.05, 6.96, 20.37], [-3.28, 7.8, 20.68], [-5.67, 5.22, 20.64], [-9.08, 4.74, 20.98], [-6.4, 4.88, 22.32], [-5.94, 7.59, 22.66], [-3.12, 5.17, 22.55], [-3.51, 6.95, 22.88], [-8.44, 4.29, 24.22], [-5.84, 4.91, 24.67], [-3.19, 7.7, 24.59], [-1.16, 7.53, 24.8], [4.01, 5.14, 6.9], [-0.34, 2.44, 7.03], [-8.04, 5.35, 7.54], [-9.02, 6.9, 7.63], [1.84, 4.33, 8.94], [-10.75, 5.26, 9.13], [2.38, 2.59, 9.19], [-6.7, 7.37, 9.43], [1.56, 2.14, 10.79], [-8.22, 5.22, 11.12], [-0.22, 2.61, 11.06], [-6.46, 9.55, 11.38], [-6.25, 6.95, 12.69], [2.39, 2.6, 12.99], [0.0, 0.0, 12.99], [1.35, 4.76, 13.29], [3.96, 4.76, 14.61], [-0.22, 2.6, 14.91], [-8.27, 5.2, 14.91], [-8.86, 6.95, 15.22], [1.8, 4.35, 16.53], [0.0, 0.0, 16.83], [2.39, 2.6, 16.83], [-6.7, 7.36, 17.14], [1.57, 2.16, 18.45], [-8.27, 5.2, 18.76], [-0.22, 2.6, 18.76], [-6.47, 9.55, 19.06], [-6.27, 6.95, 20.36], [2.36, 2.63, 20.72], [-6.1, 10.36, 20.7], [1.34, 4.88, 20.98], [3.9, 4.57, 22.27], [-0.29, 2.59, 22.65], [-8.23, 5.15, 22.59], [-8.91, 6.86, 22.94], [1.25, 4.17, 24.03], [-5.86, 10.15, 24.35], [2.19, 2.62, 24.55], [-6.84, 8.07, 24.86], [-1.21, 5.14, 6.9], [-0.78, 7.64, 7.03], [2.4, 5.35, 7.54], [-3.36, 1.7, 7.63], [-3.39, 4.33, 8.94], [-0.31, 5.26, 9.13], [-2.84, 2.59, 9.19], [-1.04, 2.17, 9.43], [-3.66, 2.14, 10.79], [2.23, 5.22, 11.12], [-5.44, 2.61, 11.06], [-0.8, 4.35, 11.38], [-0.59, 1.74, 12.69], [-2.83, 2.6, 12.99], [-0.44, 5.2, 12.99], [-3.87, 4.76, 13.29], [-1.26, 4.76, 14.61], [-5.44, 2.6, 14.91], [2.17, 5.2, 14.91], [-3.2, 1.74, 15.22], [-3.42, 4.35, 16.53], [-0.44, 5.2, 16.83], [-2.83, 2.6, 16.83], [-1.04, 2.16, 17.14], [-3.65, 2.16, 18.45], [2.17, 5.2, 18.76], [-5.44, 2.6, 18.76], [-0.81, 4.35, 19.06], [-0.52, 1.74, 20.41], [-2.72, 2.6, 20.66], [-0.46, 5.22, 20.66], [-3.92, 4.7, 20.95], [-1.36, 4.66, 22.18], [-5.3, 2.73, 22.54], [2.13, 5.15, 22.65], [-2.73, 1.79, 22.96], [-3.54, 4.29, 24.17], [-0.88, 5.14, 24.37], [-2.99, 2.56, 24.65], [-1.36, 3.19, 25.77], [-4.98, 6.61, 36.28], [-6.41, 7.92, 35.45], [-3.63, 5.37, 34.82], [-6.6, 8.08, 33.43], [-3.82, 5.53, 32.7], [-5.28, 6.87, 32.05], [-3.97, 5.69, 30.66], [-5.5, 7.08, 30.07], [-6.94, 8.39, 29.29], [-5.62, 7.16, 27.97], [-3.79, 7.77, 27.34], [-4.36, 5.82, 26.69], [-8.29, 7.26, 36.28], [1.15, 3.37, 35.45], [-6.95, 6.02, 34.82], [0.97, 3.53, 33.43], [-7.14, 6.18, 32.7], [2.28, 2.32, 32.05], [-7.37, 6.37, 30.68], [2.08, 2.52, 29.93], [0.66, 3.84, 29.11], [1.99, 2.58, 27.82], [-7.02, 8.28, 26.87], [-7.45, 6.21, 26.63], [-4.05, 3.36, 36.28], [-5.48, 4.67, 35.45], [-2.71, 2.12, 34.82], [-5.67, 4.83, 33.43], [-2.89, 2.28, 32.7], [-4.35, 3.62, 32.05], [-3.03, 2.4, 30.61], [-4.5, 3.73, 30.04], [-5.98, 5.1, 29.63], [-4.59, 3.88, 27.97], [-2.74, 4.51, 27.1], [-3.35, 2.68, 27.27], [-7.37, 4.01, 36.28], [-8.8, 5.32, 35.45], [-1.24, 7.97, 34.82], [-8.99, 5.48, 33.43], [-1.43, 8.13, 32.7], [-7.67, 4.27, 32.05], [-6.39, 3.08, 30.66], [-7.93, 4.45, 30.09], [-9.35, 5.79, 29.32], [-8.03, 4.51, 28.04], [-6.07, 5.19, 27.71], [-6.71, 3.57, 26.73], [-5.9, 9.86, 36.28], [-1.24, 0.77, 35.45], [-4.56, 8.62, 34.82], [-1.43, 0.93, 33.43], [-4.75, 8.78, 32.7], [4.67, 4.92, 32.05], [-4.99, 8.98, 30.67], [4.43, 5.1, 29.95], [-1.77, 1.24, 29.19], [4.34, 5.16, 27.89], [-9.46, 5.85, 27.29], [-5.12, 9.16, 26.57], [1.66, 5.31, 36.28], [0.23, 6.62, 35.45], [3.0, 4.07, 34.82], [0.04, 6.78, 33.43], [2.82, 4.23, 32.7], [1.36, 5.57, 32.05], [2.61, 4.39, 30.62], [1.16, 5.73, 29.88], [-0.25, 7.07, 29.21], [1.09, 5.78, 27.73], [-1.82, 1.45, 27.06], [2.52, 4.64, 26.5], [-1.66, 5.96, 36.28], [-3.09, 7.27, 35.45], [-0.32, 4.72, 34.82], [-3.28, 7.43, 33.43], [-0.5, 4.88, 32.7], [-1.96, 6.22, 32.05], [-0.65, 5.03, 30.61], [-2.1, 6.4, 29.95], [-3.59, 7.72, 29.4], [-2.22, 6.49, 27.8], [-0.44, 7.36, 26.7], [-0.82, 5.37, 26.59], [-0.73, 2.71, 36.28], [-2.16, 4.02, 35.45], [0.61, 1.47, 34.82], [-2.35, 4.18, 33.43], [0.42, 1.63, 32.7], [-1.03, 2.97, 32.05], [0.24, 1.79, 30.64], [-1.19, 3.14, 29.92], [-2.64, 4.47, 29.22], [-1.2, 3.29, 27.98], [0.56, 3.83, 26.85], [-0.13, 0.97, 26.1]], "largest_force_eV_per_A": 0.065}, "notes_on_the_results": {"warnings": ["The joined cell has rearranged, moving an atom of N in CaGeN₂ by 1.4 Å and an atom of H in ZrH₂ by 1.2 Å, and another search could end elsewhere."]}, "run_times": ["structure search with the learned potential PET-MAD and D3 (216 atoms): 627 s on 16 vCPUs (AMD EPYC).", "r²SCAN+rVV10 potentials and edges of a bulk crystal in our DFT code (8 atoms): 5 s on 16 vCPUs (AMD EPYC).", "HSE06 band edges of a bulk crystal in our DFT code (8 atoms): 9 s on 16 vCPUs (Intel Xeon).", "r²SCAN+rVV10 relaxation of a slab in our DFT code, 3 runs (96 to 216 atoms): 79 to 601 s each on 16 vCPUs (AMD EPYC, Intel Xeon).", "r²SCAN+rVV10 single point of a slab in our DFT code (216 atoms): 263 s on 60 vCPUs (AMD EPYC).", "r²SCAN+rVV10 single point of a slab in our DFT code, 2 runs (96 to 120 atoms): 46 to 465 s each on 16 vCPUs (AMD EPYC, Intel Xeon)."]}